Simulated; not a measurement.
{"formula": "K6AtCl5", "space_group": "C2/m", "property": "effective masses", "method": {"name": "r²SCAN+rVV10 without spin–orbit coupling or phonons, as the bare bands' conductivity masses, averaged over each edge's carriers at 300 K", "program": "The DFT code and BoltzTraP2 26.3.1"}, "notes": ["A carrier's mass is the harmonic mean over directions.", "The distance to the next band is the least at one k-point, among the states within 0.1 eV of the edge.", "A density-of-states mass gives the effective density of states at 300 K, and can lie under the conductivity mass where a band isn't parabolic.", "Spin–orbit coupling on its heavy atoms can change the masses markedly.", "The remaining notes are on the crystal's structure and ground state.", "Nearly all the compounds of At from which the hull is built are copies of like elements' compounds, so a missing competing phase is likelier than usual.", "Spin–orbit coupling, left out unless a result names it, is strong in At. In our r²SCAN tests it raised four astatides' formation energies by 0.2 eV per At atom, lowered KAtF₄'s by as much, and narrowed the astatides' gaps by up to 0.9 eV.", "The gap in r²SCAN+rVV10 is typically 20 to 30% too narrow, by our tests.", "With spin–orbit coupling a gap in r²SCAN+rVV10 is usually too narrow, so it needn't be nearer the real one than the gap without."], "caution": "Some of these results are doubtful; see the notes after them.", "structure": {"cell": {"a": 7.865, "b": 13.596, "c": 7.845, "beta": 109.67}, "sites": [["K", "4i", 0.2683, 0, 0.7374], ["K", "8j", 0.2336, 0.321, 0.74], ["At", "2a", 0, 0, 0], ["Cl", "2d", 0, 0.5, 0.5], ["Cl", "4g", 0, 0.333, 0], ["Cl", "4h", 0, 0.1613, 0.5]], "relaxed_in": "r²SCAN+rVV10", "starting_structure": "a guess, made by putting other elements into another crystal's structure, with its cell estimated from like compounds, by learned potentials and a fit to DFT's volumes"}, "values": {"electron_mass_mₑ": 0.41, "electron_masses_by_direction_mₑ": {"along b": 0.42, "across that direction": 0.41}, "electron_density_of_states_mass_mₑ": 0.41, "effective_density_of_conduction_states_at_300_K_per_cm3": 6.5e+18, "conduction_bottom_at": "Γ", "distance_to_the_next_conduction_band_eV": 1.93, "hole_mass_mₑ": 8.4, "hole_masses_by_direction_mₑ": {"at 20° from the normal to the ab plane": 4.2, "at 20° from a": 15, "along b": 20}, "hole_density_of_states_mass_mₑ": 6.8, "effective_density_of_valence_states_at_300_K_per_cm3": 4.4e+20, "valence_top_at": "Γ", "distance_to_the_next_valence_band_eV": 0.0}, "ground_state": {"method": "r²SCAN+rVV10", "program": "dft", "energy_above_hull_meV_per_atom": 26, "magnetic_order": "none"}, "notes_on_the_results": {"on_the_method": {"known_error": "We have no test on bands as narrow as its holes', whose masses depend strongly on the functional, and whose real carriers often hop as small polarons."}}, "run_times": {"this_property": ["r²SCAN+rVV10 single point with band energies, 5 runs (12 atoms, 3×3×3 k-mesh): from 13 s (bands at 46 k-points) to 56 s (bands at 320 k-points) on 16 vCPUs (Intel Xeon), summing to 2.7 min.", "r²SCAN+rVV10 single point with band energies (12 atoms, 3×3×3 k-mesh, bands at 5 k-points): 29 s on 4 vCPUs (Intel Xeon).", "BoltzTraP2, band interpolation and Boltzmann transport (12 atoms, 4 bands, 342 irreducible k-points): 12 s on 4 vCPUs (AMD EPYC).", "Together these used 46 vCPU-minutes."]}}